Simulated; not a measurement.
{"formula": "K2BePo2", "space_group": "Ibam", "property": "band gap", "method": {"name": "HSE06, without phonons or spin–orbit coupling, but for the values that name the coupling", "program": "dft", "known_error": "We have no test against measurement on compounds of Po or At, and in our tests on 56 of Tl, Pb or Bi, HSE06 without spin–orbit coupling missed the measured gap by 0.5 eV on average, and was usually too wide."}, "notes": ["The change that spin–orbit coupling makes to the gap is from HSE06 made self-consistent with it.", "In our tests on 16 gaps under 4 eV, HSE06 with the coupling was 0.2 eV narrower than measured on average, and it can be 1 eV narrower in an ionic crystal.", "The remaining notes are on the crystal's structure and ground state.", "Nearly all the compounds of Po from which the hull is built are copies of like elements' compounds, so a missing competing phase is likelier than usual."], "values": {"band_gap_eV": 2.47, "gap_type": "direct", "valence_top_at": "Γ", "conduction_bottom_at": "Γ", "least_direct_gap_eV": 2.47, "band_gap_with_spin_orbit_eV": 1.74, "least_direct_gap_with_spin_orbit_eV": 1.74}, "structure": {"cell": {"a": 7.272, "b": 14.065, "c": 6.799}, "sites": [["K", "8j", 0.1806, 0.3595, 0], ["Be", "4a", 0, 0, 0.25], ["Po", "8j", 0.1828, 0.1035, 0]], "relaxed_in": "r²SCAN+rVV10", "starting_structure": "a guess, made by putting other elements into another crystal's structure, with its cell estimated from like compounds, by learned potentials and a fit to DFT's volumes"}, "ground_state": {"method": "r²SCAN+rVV10", "program": "dft", "energy_above_hull_meV_per_atom": 0, "band_gap_eV": 2.22, "band_gap_with_spin_orbit_eV": 1.59, "magnetic_order": "none"}, "run_times": {"this_property": ["HSE06 single point with band energies (10 atoms, 32 k-points, bands at 5 k-points): 18 s on 16 vCPUs (AMD EPYC).", "HSE06 single point (10 atoms, 16 k-points): 11 s on 16 vCPUs (AMD EPYC).", "HSE06+SOC single point (10 atoms, 16 k-points): 2.2 min on 16 vCPUs (AMD EPYC).", "Together these used 43 vCPU-minutes."]}}